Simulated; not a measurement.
{"property": "local vibrational modes of a defect", "host": "silicon", "formula": "Si", "defect": "In on a site of Si paired with an interstitial O", "symbol": "In_Si–O_i", "charge": "+1", "space_group_of_the_host": "Fd-3m", "series": ["Local modes of an interstitial O paired with another defect, in silicon", "Local modes of In_Si–O_i in silicon, by charge", "Local modes of In_Si–O_i(+1) across hosts"], "method": "Every value is calculated by DFT, and not measured, in the plane-wave PAW program VASP 6.6.1, and is in the meta-GGA r²SCAN unless it's under another method's name. The cell has 216 sites, on the lattice of r²SCAN in our DFT code, with one mean-value k-point, a cutoff of 500 eV and the PAW files In_d, O_GW_new and Si. Its charge has a uniform background, and its forces no correction for that. Each run began with a rough one in PBEsol, from neutral atoms, whose mismatch in charge can set off a BRMIX warning there. The form and spin that it starts from were the lowest at this charge in HSE06, in a search of many sites, shapes and spins in our DFT code, on an earlier build, in which this charge is stable for some Fermi levels. That leaves out states whose carrier spreads into the host's bands. Such a search misses a lower form in about 4% of cases. r²SCAN relaxed that start, and moved the light atom (O#1) by ±0.02 Å along three axes. The other force constants began as the perfect supercell's in r²SCAN, with guessed springs for new bonds. Those that a local mode needs were then calculated, by further moves along it, until at least 95% of it lay along calculated moves. That analysis is by our own code. To compare methods, r²SCAN, the screened hybrid HSE06 and the GGAs PBEsol and RPBE were each set to relax the defect in a cell of 64 sites with one k-point, and to move it there along the highest of those modes, up to three (only the highest of a degenerate set), allowing for a small change in their shape. All keep that one lattice. Each method's own would change its values. There is no dispersion term, spin–orbit coupling, temperature or zero-point expansion of the lattice.", "lab_check": "For modes of heavier atoms, r²SCAN passed a check against 45 measured lines in semiconductors, with none in an oxide. It found no mode for one. Its harmonic values of the rest were 2.0% off on average and 9% at worst, and its changes between defects in one host were 8% off, with the right sign in 269 of the 270 that were over 3%. HSE06 was about 2% off, and PBEsol and RPBE 3 to 4% too low. Over both H and heavier atoms, 45 isotope shifts were 4.6% off. Most of the measured lines were read in abstracts, reviews and tables, and no mode in a gap of the host's bands was among them.", "known_error": "In four defects in silicon, a 2×2×2 k-mesh changed the local modes in this cell by at most 1.3%. But it changed the two of H beside Pt by 6% and 25%, and H beside Ag didn't converge on it, so a defect with a deep level and a soft bond can be much further off. Harder PAW files at 950 eV changed 115 defects' modes by 0.5% on average and 7% at most. Moving every atom changed three defects' by at most 0.2%. A mode near a band's edge can count as local in one cell and not in another, and one can be missed if it's weakly localised, above all in a gap, or if it lies mostly on a displaced neighbour. Under 1,000 cm⁻¹ HSE06's values, which come from its forces, are now and then rough. ", "definitions": "A local mode here lies outside the perfect crystal's phonon bands (over 1% above their top, or in a gap and 2.5% clear of them), and has at least 30% of its kinetic energy on the light atoms and their neighbours. The defect's other atoms may have modes of their own, which are given apart, and only where they were calculated and lie over 2% above the bands. The point group is that of the atoms within about 3 Å of the defect, to 0.05 Å. Modes that it makes degenerate are given as one, at their mean, since the cell's shape and its k-points can split them, and can lower the point group too. Wavenumbers are harmonic unless they're called anharmonic, and are for each element's commonest isotope. Whether a mode shows in infrared absorption or Raman scattering isn't calculated. A light atom's force constants and own wavenumbers are with every other atom held, along its three principal axes, and aren't lines of a spectrum. Its quartiles are those of the wavenumbers among which its kinetic energy along that axis is shared once all atoms move. Inside the host's bands these are rough, since they rest mostly on the perfect crystal's force constants, and are no sharp lines. A small v is a vacancy.", "notes": ["In the search this charge was stable over less than 0.15 eV of Fermi levels in HSE06 and not stable in r²SCAN, so it may not occur in equilibrium.", "In the search r²SCAN preferred a somewhat different structure, so in r²SCAN this one may be metastable."], "structure_in_r²SCAN": {"shape": "One O lies between the sites, with 2 Si at 1.63 to 1.67 Å. One In lies on a 4-fold site of Si, with 4 Si at 2.49 to 2.77 Å and 1 O at 2.68 Å. Those two atoms are 2.68 Å apart. Of the host's other atoms, these have drawn apart: Si–Si from 2.36 to 3.12 Å.", "point_group": "Cs", "atoms_Å": {"O#1": "0.000 0.000 0.000", "Si#2": "0.541 -0.529 1.446", "Si#3": "-1.073 1.090 -0.677", "In#4": "1.854 -1.832 -0.612"}, "largest_force_left_eV/Å": 0.008}, "electrons_in_r²SCAN": {"net_spin_μB": 0, "least_gap_within_one_spin_at_the_k_point_eV": 0.35, "energies_of_other_net_spins_above_it_unrelaxed_with_64_sites_and_one_k_point_eV": {"2 μB": 0.44}}, "top_of_the_host's_phonon_bands_in_r²SCAN": "519 cm⁻¹, from the force constants of a perfect cell of 216 sites.", "local_modes": [{"r²SCAN_wavenumber_cm⁻¹": 970, "degeneracy": 1, "lies": "87% above the host's phonon bands", "motion": "O#1 moves to and fro between Si#2 and Si#3, lengthening one distance as it shortens the other: an asymmetric stretch.", "shares_of_its_kinetic_energy": {"O#1": 0.76, "Si#2": 0.18, "Si#3": 0.06}, "moves_for_a_longest_of_1": {"O#1": "-0.47 0.48 -0.74", "Si#2": "0.10 -0.10 0.34", "Si#3": "0.13 -0.14 0.08"}, "changes_of_bonds_with_those_moves": {"O#1–Si#2": 1.33, "O#1–Si#3": -1.12}, "direction_of_O#1's_move": "13° from a ⟨111⟩ direction", "isotopes_in_r²SCAN": [{"change": "¹⁸O in place of ¹⁶O at O#1", "wavenumber_cm⁻¹": 928, "shift_cm⁻¹": -42.0}, {"change": "³⁰Si in place of ²⁸Si at Si#2", "wavenumber_cm⁻¹": 965, "shift_cm⁻¹": -5.7}], "by_method_with_64_sites_and_one_k_point_cm⁻¹": {"r²SCAN": 961, "HSE06": 964, "PBEsol": 914, "RPBE": 911}, "methods'_range_as_%_of_their_mean": 5.6}, {"r²SCAN_wavenumber_cm⁻¹": 607, "degeneracy": 1, "lies": "17% above the host's phonon bands", "motion": "It mainly stretches Si#3–O#1.", "shares_of_its_kinetic_energy": {"Si#3": 0.49, "Si#2": 0.33, "O#1": 0.15}, "moves_for_a_longest_of_1": {"O#1": "0.44 -0.47 -0.36", "Si#2": "0.26 -0.27 0.73", "Si#3": "-0.64 0.65 -0.40"}, "changes_of_bonds_with_those_moves": {"O#1–Si#2": 0.84, "O#1–Si#3": 1.44}, "isotopes_in_r²SCAN": [{"change": "¹⁸O in place of ¹⁶O at O#1", "wavenumber_cm⁻¹": 601, "shift_cm⁻¹": -5.1}], "by_method_with_64_sites_and_one_k_point_cm⁻¹": {"r²SCAN": 618, "HSE06": 620, "PBEsol": 596, "RPBE": 591}, "methods'_range_as_%_of_their_mean": 4.9}], "light_atoms_in_r²SCAN": [{"atom": "O#1", "neighbours_Å": {"Si#2": 1.632, "Si#3": 1.672}, "angle_between_them_°": 142, "principal_axes": [{"axis": "-0.48 0.48 -0.73", "force_constant_eV/Å²": 43.1, "own_wavenumber_cm⁻¹": 856, "quartiles_cm⁻¹": [970, 970, 970]}, {"axis": "-0.50 0.53 0.68", "force_constant_eV/Å²": 5.51, "own_wavenumber_cm⁻¹": 306, "quartiles_cm⁻¹": [140, 210, 300]}, {"axis": "0.72 0.69 -0.01", "force_constant_eV/Å²": 2.03, "own_wavenumber_cm⁻¹": 186, "quartiles_cm⁻¹": [90, 170, 230]}]}], "bonds_by_method_with_64_sites_and_one_k_point_Å": {"mean from O#1 to Si#2 and Si#3": {"r²SCAN": 1.654, "HSE06": 1.655, "PBEsol": 1.668, "RPBE": 1.673}}, "host_crystal": {"primitive_cell_Å": ["0.0000 2.7221 -2.7221", "-2.7221 -2.7221 0.0000", "0.0000 2.7221 2.7221"], "supercell_matrices": {"216 sites": [[-3, -6, -3], [-3, 0, 3], [-3, 0, -3]], "64 sites": [[-2, -4, -2], [-2, 0, 2], [-2, 0, -2]]}}, "run_times": ["r²SCAN relaxation, force constants and local modes, in VASP, in the main cell (217 atoms): 8,059 s on 32 vCPUs (Intel Xeon).", "r²SCAN relaxation and displacements, in VASP, in the small cell (65 atoms): 462 s on 16 vCPUs (AMD EPYC).", "HSE06 relaxation and displacements, in VASP, in the small cell (65 atoms): 1,106 s on 16 vCPUs (AMD EPYC).", "PBEsol relaxation and displacements, in VASP, in the small cell (65 atoms): 189 s on 16 vCPUs (AMD EPYC).", "RPBE relaxation and displacements, in VASP, in the small cell (65 atoms): 169 s on 16 vCPUs (AMD EPYC).", "r²SCAN single point at another spin, in VASP, in the small cell (65 atoms): 79 s on 16 vCPUs (AMD EPYC)."]}